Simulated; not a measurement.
{"series": "Crystals of Zn and Zr", "what_changes": "the composition, and with it the structure", "about": "These values are gathered from the members' own records, and the series may have further members that aren't given here. A pair of members is compared in the methods that have both. The methods disagree on it if two put it in opposite orders, each by more than any stated margin, and it's otherwise too close to tell if one is within that margin. Signs are counted likewise. A percentage is null where the mean size is within the margin. Agreement between methods doesn't show that they're right.", "quantities": [{"quantity": "the static energy of formation from the elements, in eV an atom", "methods_and_checks": ["Plane-wave PAW DFT, with no Hubbard U or spin–orbit coupling. rev-vdW-DF2 made the structures, and the other functionals are single points on those. Each energy had a search for lower electronic states, and is extrapolated to no smearing. optB88-vdW is close kin to rev-vdW-DF2, so their agreement shows little, and RPBE has no dispersion, which leaves layered and molecular crystals strained or unbound. This sort of solid hasn't been checked against measurements here."], "members": [{"member": "ZrZn22 in Fd-3m (227)", "rev-vdW-DF2": -0.064, "r²SCAN+rVV10": -0.081, "optB88-vdW": -0.06, "RPBE": -0.06}, {"member": "ZrZn2 in Fd-3m (227)", "rev-vdW-DF2": -0.303, "r²SCAN+rVV10": -0.391, "optB88-vdW": -0.294, "RPBE": -0.288}, {"member": "ZrZn in Pm-3m (221)", "rev-vdW-DF2": -0.3, "r²SCAN+rVV10": -0.337, "optB88-vdW": -0.298, "RPBE": -0.273}, {"member": "Zr2Zn in I4/mmm (139)", "rev-vdW-DF2": -0.184, "r²SCAN+rVV10": -0.209, "optB88-vdW": -0.186, "RPBE": -0.173}], "agreement": {"margin": 0.01, "all methods": {"on_each_member's_sign": {"agree": 4, "disagree": 0}, "on_each_pair's_order": {"agree": 5, "disagree": 0, "too_close_to_tell": 1}}, "r²SCAN+rVV10 against rev-vdW-DF2": {"on_each_member's_sign": {"agree": 4, "disagree": 0}, "on_each_pair's_order": {"agree": 5, "disagree": 0, "too_close_to_tell": 1}, "mean_difference": -0.0418, "mean_absolute_difference_as_percent_of_the_mean_size": 19.6, "mean_absolute_difference_in_changes_between_members_as_percent_of_their_mean_size": 27.0}, "optB88-vdW against rev-vdW-DF2": {"on_each_member's_sign": {"agree": 4, "disagree": 0}, "on_each_pair's_order": {"agree": 5, "disagree": 0, "too_close_to_tell": 1}, "mean_difference": 0.00325, "mean_absolute_difference_as_percent_of_the_mean_size": 2.0, "mean_absolute_difference_in_changes_between_members_as_percent_of_their_mean_size": 4.2}, "RPBE against rev-vdW-DF2": {"on_each_member's_sign": {"agree": 4, "disagree": 0}, "on_each_pair's_order": {"agree": 5, "disagree": 0, "too_close_to_tell": 1}, "mean_difference": 0.0142, "mean_absolute_difference_as_percent_of_the_mean_size": 6.7, "mean_absolute_difference_in_changes_between_members_as_percent_of_their_mean_size": 8.8}}}]}